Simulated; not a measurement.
{"material": "I4/mmm NbGa₃(112) on P-1 HfZrO₄(001) [baddeleyite (001)]", "family": "metals on semiconductors and insulators", "design": {"substrate": "HfZrO4", "film": "NbGa3", "fit": 1}, "method": "One abrupt interface between two stoichiometric slabs in vacuum, at 0 K, with the film strained to the substrate. Indices are on the axes of each space group's standard setting. Each crystal was relaxed beforehand in r²SCAN+rVV10 in VASP. The learned potential PET-MAD ranked its faces and endings, and with D3 chose the arrangement, and but for magnetic metals and some other magnets set the film's thinning and inner displacements and each slab's far face, which DFT holds as they are. r²SCAN+rVV10 in our DFT code (PAW, 480 eV, dipole correction) relaxed up to 6 Å on each side of the interface, and the same atoms of each slab alone, for up to three pairs of endings. The values are those of the pair with the highest work of separation less the cost of its two cuts, which is the potential's less what the bare slabs gain in DFT. Band edges are those of the unstrained bulk crystals in HSE06, plus any spin–orbit shift from r²SCAN in VASP, lined up by the atoms' potentials in each slab's middle, and followed to the interface along any field there.", "check_against_measurements": {"summary": "The barriers were compared with published measurements on 249 pairs, whatever face was measured and with a pair's two barriers related by its measured gap, and were 0.45 eV off for electrons and 0.53 for holes (root mean square), with the largest misses on wide gaps. Their differences between two substrates under one metal beat predicting none, though for electrons only narrowly without the gaps of over 5 eV, but those between two metals on one substrate didn't: they were 0.44 eV off against 0.38, though 70% of those measured at 0.2 eV or more had the right sign. The works were compared with those of 62 pairs, mostly from liquid drops on ceramics or glass and then raised by 28% (the median by which the solid metals' calculated surface energies exceed their liquids' measured surface tensions), and were 0.76 J/m² too high on average, most of all on nitrides, SiC and diamond, and their differences were worse than predicting none (1.04 against 0.54 J/m²). The dipole is unchecked. Where two metals' barriers were calculated to differ by 0.65 eV or more, the measured difference was typically a third of that, so a ranking of metals is the calculation's, and may not hold in real contacts. The 25 electron barriers that were calculated at 0.6 eV or less, with 1.5 eV or more for holes, were 0.5 eV too low on average. About a fifth of the library was added after this comparison: most of its magnets, ordered alloys and semimetals, every crystal of over 24 atoms, and those with Pr, Nd or a noble gas. Eleven electron barriers with those metals, seven of them Cr's, were then 0.77 eV off, or 0.43 without Cr on BN, which was 2.2 eV too low. Three more were stopped unfinished.", "properties": {"electron barrier": {"bar": "missed, with an error in a change of substrate of 0.63 eV, against a bar of 0.40 and 1.31 for predicting no change", "least_change_taken_as_resolved": "0.65 eV"}, "hole barrier": {"bar": "missed, with an error in a change of substrate of 0.80 eV, against a bar of 0.40 and 1.71 for predicting no change", "least_change_taken_as_resolved": "0.8 eV"}}, "failed": {"a barrier's change between two metals on one substrate": "an error of 0.44 eV, against a bar of 0.40 and 0.38 for predicting no change", "work of separation": "an error in a change of 1.04 J/m², against a bar of 0.45 and 0.54 for predicting no change"}}, "known_limit": "Against measurements of liquid metals on crystals with a gap, this method's works of separation did worse than predicting no change. They are those of ideal, clean faces, and can be many times the measured ones, above all on diamond, SiC and nitrides.", "warnings": ["HfZrO₄ is a small ordered cell, which stands for a crystal whose mixed atoms are usually disordered. Its gap and band edges may differ from a random one's by a few tenths of an eV.", "Nothing tests how far the two crystals would react in time, or whether this interface could be grown. Other faces, endings or oxygen contents can give very different values."], "caution": "Some of these results are doubtful; see the notes after them.", "substrate": {"formula": "HfZrO4", "space_group": "P-1", "lattice_lengths_A": [5.118, 5.194, 5.295], "face": "(001)", "cells_in_the_ending": 1, "outer_planes_before_relaxing": "O, ZrO at 0.8 Å, HfO at 1.6 Å, O₂ at 2.5 Å (the cut goes through a plane of O₂, and leaves it partly filled, with O)", "on_the_relaxed_bare_face": "each element's outermost atom lies at a depth of 0.0 Å for O, 0.9 Å for Zr and 1.2 Å for Hf", "hse06_gap_eV": 5.37, "r2scan_rvv10_gap_without_spin_orbit_coupling_eV": 4.29, "spin_orbit_coupling_included": true, "bare_ionisation_energy_eV": 8.3, "bare_electron_affinity_eV": 2.93}, "film": {"formula": "NbGa3", "space_group": "I4/mmm", "lattice_lengths_A": [3.779, 3.779, 8.69], "face": "(112)", "cells_in_the_ending": 1, "outer_planes_before_relaxing": "NbGa₃, NbGa₃ at 2.3 Å", "on_the_relaxed_bare_face": "each element's outermost atom lies at a depth of 0.0 Å for Ga and 0.5 Å for Nb", "note": "The lattice lengths are the unstrained crystal's, and the bare levels the strained film's.", "bare_work_function_eV": 4.39}, "fit": "1 cell of NbGa₃(112) on 1 of HfZrO₄(001), with [11-1] along [100], in 26.6 Å² and 72 atoms; the film is strained by +0.4% and −2.8% in the plane and +0.7% along its normal", "values": {"electron_barrier_eV": 1.5, "hole_barrier_eV": 3.87, "work_of_separation_J_per_m2": 1.54, "shortest_distance_across_A": 2.1, "interface_dipole_eV": -0.04}, "standard_errors": {"work_of_separation_J_per_m2": 0.01, "electron_barrier_eV": 0.05, "hole_barrier_eV": 0.05, "interface_dipole_eV": 0.08}, "definitions": {"electron_barrier_eV": "The substrate's conduction edge less the Fermi level.", "hole_barrier_eV": "The Fermi level less the substrate's valence edge.", "work_of_separation_J_per_m2": "The energy to part the interface into two relaxed slabs, with the film still strained.", "shortest_distance_across_A": "The shortest distance between an atom of the substrate and one of the film.", "interface_dipole_eV": "How far joining raises the film's levels against the substrate's, from where a common vacuum level puts them.", "standard_errors": "Rough allowances for tied endings, a field in a slab, charge in r²SCAN's bands or a semimetal's gap on the k-mesh. They aren't statistical, and leave out the method's own error."}, "search": ["the learned potential PET-MAD, with D3's dispersion, relaxed 32 placings of 2 pairs of endings, and has a work of separation of 1.75 J/m² for this one", "HfZrO₄ ends, before relaxing and in one cell of its face, in O, ZrO at 0.8 Å, HfO at 1.6 Å, O₂ at 2.5 Å (the cut goes through a plane of O₂, and leaves it partly filled, with O)", "NbGa₃ ends, before relaxing and in one cell of its face, in NbGa₃, NbGa₃ at 2.3 Å", "HfZrO₄'s indices are on its ordered cell's axes, and its (001) is the (001) face of its parent baddeleyite"], "other_endings": ["in the same DFT with HfZrO₄ ending in O, HfO at 0.8 Å, ZrO at 1.5 Å, O₂ at 2.5 Å (the cut goes through a plane of O₂, and leaves it partly filled, with O), which ranks 0.04 J/m² behind: electron barrier 1.59 eV, hole barrier 3.77 eV, dipole −0.20 eV and work of separation 1.55 J/m², with a bare ionisation energy of 8.36 eV for HfZrO₄ and Nb–O nearest across (its joined cell's furthest atom, of O, moved 0.40 Å)", "another pair of endings ties with the first, in this ranking or in the potential's alone, so its values could have come first"], "bonding": "shortest distance across 2.10 Å (Nb–O, the film's atom first); contacts within 1.17 times their covalent radii and 0.7 Å of both atoms' shortest: Nb–O 3.8 per nm² at 2.10 Å, Ga–Zr 7.5 per nm² at 3.10–3.27 Å", "structure": {"cell_A": [[5.118, 0.0, 0.0], [0.012, 5.194, 0.0], [0.0, 0.0, 48.0]], "symbols": "O O Zr Hf O O O O Hf Zr O O O O Zr Hf O O O O Hf Zr O O O O Zr Hf O O O O Hf Zr O O O O Zr Hf O O O O Hf Zr O O Nb Ga Ga Ga Nb Ga Ga Ga Nb Ga Ga Ga Nb Ga Ga Ga Nb Ga Ga Ga Nb Ga Ga Ga", "substrate_atoms": 48, "positions_from_the_learned_potential_A": [[2.81, 3.72, 6.79], [5.11, 1.07, 7.13], [1.57, 5.01, 7.69], [3.94, 2.48, 7.97], [0.36, 3.68, 8.45], [2.36, 1.36, 8.86], [2.75, 4.0, 9.36], [4.69, 1.72, 9.9], [1.27, 2.86, 10.27], [3.51, 0.26, 10.65], [0.07, 4.31, 11.02], [1.92, 1.36, 11.61], [2.39, 3.86, 11.92], [4.22, 0.89, 12.61], [0.84, 5.0, 12.89], [3.05, 2.41, 13.31], [4.78, 3.48, 13.59], [1.48, 1.3, 14.29], [1.98, 3.94, 14.51], [3.81, 1.76, 15.21], [0.41, 2.83, 15.49], [2.62, 0.24, 15.92], [4.36, 4.34, 16.19], [1.04, 1.37, 16.91], [1.56, 3.86, 17.12], [3.35, 0.88, 17.83], [5.09, 4.99, 18.11], [2.19, 2.4, 18.54], [3.91, 3.47, 18.81], [0.62, 1.28, 19.52], [1.12, 3.93, 19.73], [2.94, 1.75, 20.44], [4.67, 2.82, 20.71], [1.76, 0.23, 21.14], [3.5, 4.33, 21.42], [0.19, 1.35, 22.13], [0.69, 3.85, 22.41], [2.51, 0.9, 23.04], [4.22, 4.98, 23.35], [1.31, 2.36, 23.75], [3.04, 3.47, 24.08], [4.92, 1.24, 24.71], [0.26, 3.89, 25.14], [2.19, 1.6, 25.62], [3.76, 2.79, 25.96], [1.02, 0.19, 26.39], [2.69, 4.23, 26.81], [4.87, 1.61, 27.23], [1.84, 4.07, 40.6], [1.83, 1.47, 41.21], [4.42, 2.79, 40.78], [4.41, 0.14, 40.79], [0.48, 1.47, 38.45], [0.36, 4.07, 38.47], [3.01, 0.19, 38.49], [3.01, 2.75, 38.48], [4.21, 4.06, 36.17], [4.2, 1.46, 36.17], [1.65, 2.76, 36.17], [1.64, 0.16, 36.17], [2.81, 1.46, 33.91], [2.82, 4.06, 33.87], [0.25, 0.17, 33.87], [0.26, 2.76, 33.88], [1.41, 4.06, 31.61], [1.55, 1.46, 31.56], [4.01, 2.76, 31.59], [4.0, 0.15, 31.55], [0.03, 1.49, 29.3], [0.08, 4.09, 29.07], [2.55, 0.22, 29.25], [2.59, 2.8, 29.37]], "relaxed_positions_A": [[2.81, 3.72, 6.79], [5.11, 1.07, 7.13], [1.57, 5.01, 7.69], [3.94, 2.48, 7.97], [0.36, 3.68, 8.45], [2.36, 1.36, 8.86], [2.75, 4.0, 9.36], [4.69, 1.72, 9.9], [1.27, 2.86, 10.27], [3.51, 0.26, 10.65], [0.07, 4.31, 11.02], [1.92, 1.36, 11.61], [2.39, 3.86, 11.92], [4.22, 0.89, 12.61], [0.84, 5.0, 12.89], [3.05, 2.41, 13.31], [4.78, 3.48, 13.59], [1.48, 1.3, 14.29], [1.98, 3.94, 14.51], [3.81, 1.76, 15.21], [0.41, 2.83, 15.49], [2.62, 0.24, 15.92], [4.36, 4.34, 16.19], [1.04, 1.37, 16.91], [1.56, 3.86, 17.12], [3.35, 0.88, 17.83], [5.09, 4.99, 18.11], [2.19, 2.4, 18.54], [3.91, 3.47, 18.81], [0.62, 1.28, 19.52], [1.12, 3.93, 19.73], [2.94, 1.75, 20.44], [4.67, 2.82, 20.71], [1.76, 0.23, 21.14], [3.5, 4.33, 21.42], [0.2, 1.36, 22.11], [0.69, 3.86, 22.39], [2.5, 0.88, 23.04], [4.22, 4.97, 23.36], [1.32, 2.37, 23.76], [3.07, 3.45, 24.05], [4.93, 1.23, 24.68], [0.28, 3.88, 25.12], [2.17, 1.64, 25.63], [3.77, 2.79, 25.97], [1.02, 0.2, 26.37], [2.73, 4.29, 26.73], [4.82, 1.54, 27.21], [1.78, 4.09, 40.61], [1.77, 1.5, 41.22], [4.36, 2.82, 40.79], [4.35, 0.16, 40.8], [0.42, 1.49, 38.46], [0.3, 4.09, 38.48], [2.95, 0.21, 38.5], [2.95, 2.77, 38.49], [4.15, 4.08, 36.18], [4.14, 1.49, 36.18], [1.59, 2.79, 36.18], [1.58, 0.19, 36.18], [2.76, 1.49, 33.89], [2.77, 4.09, 33.86], [0.19, 0.2, 33.88], [0.2, 2.78, 33.88], [1.37, 4.1, 31.56], [1.49, 1.49, 31.55], [3.97, 2.79, 31.57], [3.96, 0.19, 31.56], [0.03, 1.49, 29.28], [0.07, 4.08, 29.01], [2.56, 0.22, 29.25], [2.55, 2.77, 29.31]], "largest_force_eV_per_A": 0.037}, "notes_on_the_results": {"warnings": ["HfZrO₄'s bare levels, and so the dipole, are those of its partly filled plane, and may be far from a real surface's. So may the line-up, where the crystals hardly bond."]}, "run_times": ["structure search with the learned potential PET-MAD and D3 (72 atoms): 115 s on 16 vCPUs (Intel Xeon).", "r²SCAN+rVV10 potentials and edges of a bulk crystal in our DFT code (12 atoms): 6 s on 16 vCPUs (AMD EPYC).", "HSE06 band edges of a bulk crystal in our DFT code (12 atoms): 9 s on 16 vCPUs (AMD EPYC).", "r²SCAN+rVV10 relaxation of a slab in our DFT code, 5 runs (24 to 72 atoms): 45 to 871 s each on 16 vCPUs (AMD EPYC, Intel Xeon).", "r²SCAN+rVV10 single point of a slab in our DFT code, 5 runs (24 to 72 atoms): 33 to 229 s each on 16 vCPUs (AMD EPYC, Intel Xeon)."]}